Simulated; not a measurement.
{"material": "I-42d CuBSe₂(101) on F-43m AlP(110)", "family": "junctions of semiconductors and insulators", "design": {"substrate": "AlP", "film": "CuBSe2", "fit": 1}, "method": "One abrupt interface between two stoichiometric slabs in vacuum, at 0 K, with the film strained to the substrate. Indices are on the axes of each space group's standard setting. Each crystal was relaxed beforehand in r²SCAN+rVV10 in VASP. The learned potential PET-MAD ranked its faces and endings, and with D3 chose the arrangement, and but for magnetic metals and some other magnets set the film's thinning and inner displacements and each slab's far face, which DFT holds as they are. r²SCAN+rVV10 in our DFT code (PAW, 480 eV, dipole correction) relaxed up to 6 Å on each side of the interface, and the same atoms of each slab alone, for up to three pairs of endings. The values are those of the pair with the highest work of separation less the cost of its two cuts, which is the potential's less what the bare slabs gain in DFT. Band edges are those of the unstrained bulk crystals in HSE06, plus any spin–orbit shift from r²SCAN in VASP, lined up by the atoms' potentials in each slab's middle, and followed to the interface along any field there.", "check_against_measurements": {"summary": "The valence offsets were compared with published measurements on 103 pairs, whatever face was measured, and the conduction offsets on 40, many of them derived from measured gaps. They were 0.91 and 0.93 eV off (root mean square). Half of the valence offsets were within 0.38 eV, but 19 missed by over 1 eV, and the worst by 3.9 eV. Sorted afterwards, those with a face that is said to be made neutral by a partly filled plane, or with a warning of a field, did no better than predicting no change, and those with a gap of over 6 eV were about 1.2 eV off. The work and the dipole are unchecked. About a fifth of the library was added after this comparison: most of its magnets, ordered alloys and semimetals, every crystal of over 24 atoms, and those with Pr, Nd or a noble gas.", "properties": {"valence offset": {"bar": "missed, with a mean error in a change of 0.92 eV, against a bar of 0.35 and 1.76 for predicting no change", "least_change_taken_as_resolved": "0.95 eV"}, "conduction offset": {"bar": "missed, with a mean error in a change of 0.70 eV, against a bar of 0.35 and 1.42 for predicting no change", "least_change_taken_as_resolved": "0.95 eV"}}}, "known_limit": "Our DFT code often warns that a k-mesh, which is shifted off Γ, lacks the crystal's symmetry. For 107 bulk crystals with that warning, the HSE06 gaps were within 0.1 eV of VASP's. Its effect on the slabs is untested.", "warnings": ["Nothing tests how far the two crystals would react in time, or whether this interface could be grown. Other faces, endings or oxygen contents can give very different values."], "substrate": {"formula": "AlP", "space_group": "F-43m", "lattice_lengths_A": [5.464, 5.464, 5.464], "face": "(110)", "cells_in_the_ending": 1, "outer_planes_before_relaxing": "AlP, AlP at 1.9 Å", "on_the_relaxed_bare_face": "each element's outermost atom lies at a depth of 0.0 Å for P and 0.6 Å for Al", "hse06_gap_eV": 2.27, "r2scan_rvv10_gap_without_spin_orbit_coupling_eV": 1.86, "spin_orbit_coupling_included": false, "bare_ionisation_energy_eV": 6.29, "bare_electron_affinity_eV": 4.03}, "film": {"formula": "CuBSe2", "space_group": "I-42d", "lattice_lengths_A": [5.273, 5.273, 9.643], "face": "(101)", "cells_in_the_ending": 1, "outer_planes_before_relaxing": "Cu, Se at 0.6 Å, Cu at 1.2 Å, Se at 1.9 Å", "on_the_relaxed_bare_face": "each element's outermost atom lies at a depth of 0.0 Å for Se, 0.2 Å for Cu and 1.9 Å for B", "note": "The lattice lengths are the unstrained crystal's, and the bare levels the strained film's.", "hse06_gap_eV": 2.34, "r2scan_rvv10_gap_without_spin_orbit_coupling_eV": 1.66, "spin_orbit_coupling_included": true, "bare_ionisation_energy_eV": 5.2, "bare_electron_affinity_eV": 2.86}, "fit": "3 cells of CuBSe₂(101) on 4 of AlP(110), with [13-1] along [1-1-1], in 84.4 Å² and 176 atoms; the film is strained by −0.6% and −2.3% in the plane and +1.3% along its normal", "values": {"valence_offset_eV": 0.94, "conduction_offset_eV": 1.02, "work_of_separation_J_per_m2": 1.26, "shortest_distance_across_A": 2.16, "interface_dipole_eV": -0.15, "alignment": "staggered (type II), with the lower conduction edge in AlP and the higher valence edge in CuBSe₂"}, "standard_errors": {}, "definitions": {"valence_offset_eV": "The film's valence edge less the substrate's.", "conduction_offset_eV": "The film's conduction edge less the substrate's.", "work_of_separation_J_per_m2": "The energy to part the interface into two relaxed slabs, with the film still strained.", "shortest_distance_across_A": "The shortest distance between an atom of the substrate and one of the film.", "interface_dipole_eV": "How far joining raises the film's levels against the substrate's, from where a common vacuum level puts them."}, "search": ["the learned potential PET-MAD, with D3's dispersion, relaxed 32 placings of 2 pairs of endings, and has a work of separation of 1.31 J/m² for this one", "AlP ends, before relaxing and in one cell of its face, in AlP, AlP at 1.9 Å", "CuBSe₂ ends, before relaxing and in one cell of its face, in Cu, Se at 0.6 Å, Cu at 1.2 Å, Se at 1.9 Å"], "other_endings": ["in the same DFT with CuBSe₂ ending in Se, B at 0.4 Å, Se at 0.9 Å, B at 1.5 Å, which ranks 0.54 J/m² behind: valence offset +0.84 eV, conduction offset +0.92 eV, dipole +0.24 eV and work of separation 0.72 J/m², with a bare ionisation energy of 5.69 eV for CuBSe₂ and B–P nearest across (its joined cell's furthest atom, of B, moved 0.46 Å)"], "bonding": "shortest distance across 2.16 Å (Cu–P, the film's atom first); contacts within 1.17 times their covalent radii and 0.7 Å of both atoms' shortest: Cu–P 8.3 per nm² at 2.16–2.45 Å, Se–Al 3.6 per nm² at 2.42–2.55 Å, Cu–Al 3.6 per nm² at 2.59–2.65 Å", "structure": {"cell_A": [[7.727, 5.464, 0.0], [-7.727, 5.464, 0.0], [0.0, 0.0, 50.4]], "symbols": "Al P Al P Al P Al P Al P Al P Al P Al P Al P Al P Al P Al P Al P Al P Al P Al P Al P Al P Al P Al P Al P Al P Al P Al P Al P Al P Al P Al P Al P Al P Al P Al P Al P Al P Al P Al P Al P Al P Al P Al P Se B Se B Se Cu Se Cu Se B Se B Se Cu Se Cu Se B Se B Se Cu Se Cu Se B Se B Se Cu Se Cu Se B Se B Se Cu Se Cu Se B Se B Se Cu Se Cu Se B Se B Se Cu Se Cu Se B Se B Se Cu Se Cu Se B Se B Se Cu Se Cu Se B Se B Se Cu Se Cu Se B Se B Se Cu Se Cu Se B Se B Se Cu Se Cu", "substrate_atoms": 80, "positions_from_the_learned_potential_A": [[-1.94, 7.79, 7.45], [-3.87, 6.69, 6.85], [-3.86, 5.47, 8.87], [5.79, 4.1, 8.96], [-1.93, 8.18, 10.9], [-3.86, 6.81, 10.86], [-3.86, 5.46, 12.81], [-1.93, 9.56, 12.81], [-1.93, 8.2, 14.74], [-3.86, 6.83, 14.74], [-3.86, 5.46, 16.67], [5.8, 4.1, 16.67], [-1.93, 8.2, 18.6], [-3.86, 6.83, 18.6], [-3.86, 5.42, 20.48], [5.77, 4.11, 20.5], [-1.95, 8.11, 22.33], [-3.86, 6.76, 22.4], [-3.89, 5.43, 24.34], [-2.03, 9.42, 24.21], [1.93, 2.33, 7.45], [-0.0, 1.22, 6.85], [-0.0, 0.0, 8.87], [1.93, 4.1, 8.96], [1.93, 2.72, 10.9], [0.0, 1.34, 10.86], [0.0, 0.0, 12.81], [1.93, 4.1, 12.81], [1.93, 2.73, 14.74], [0.0, 1.37, 14.74], [0.0, 0.0, 16.67], [1.93, 4.1, 16.67], [1.93, 2.73, 18.6], [-0.0, 1.37, 18.6], [7.71, 5.46, 20.51], [1.95, 4.1, 20.54], [1.96, 2.64, 22.39], [-0.03, 1.37, 22.45], [7.5, 5.36, 24.26], [1.9, 3.84, 24.39], [1.93, 7.79, 7.45], [-0.0, 6.69, 6.85], [-0.0, 5.47, 8.87], [1.93, 9.56, 8.96], [1.93, 8.18, 10.9], [0.0, 6.81, 10.86], [0.0, 5.46, 12.81], [1.93, 9.56, 12.81], [1.93, 8.2, 14.74], [0.0, 6.83, 14.74], [0.0, 5.46, 16.67], [-5.8, 4.1, 16.67], [1.93, 8.2, 18.6], [0.0, 6.83, 18.6], [0.02, 5.45, 20.53], [1.91, 9.56, 20.53], [1.88, 8.29, 22.52], [0.04, 6.86, 22.44], [0.15, 5.46, 24.32], [-5.87, 4.21, 24.47], [-1.94, 2.33, 7.45], [3.86, 6.69, 6.85], [3.86, 5.47, 8.87], [-1.93, 4.1, 8.96], [-1.93, 2.72, 10.9], [3.86, 6.81, 10.86], [3.86, 5.46, 12.81], [-1.93, 4.1, 12.81], [-1.93, 2.73, 14.74], [3.86, 6.83, 14.74], [3.86, 5.46, 16.67], [-1.93, 4.1, 16.67], [-1.93, 2.73, 18.6], [3.86, 6.83, 18.6], [3.86, 5.51, 20.55], [-1.92, 4.08, 20.56], [-1.9, 2.78, 22.54], [3.83, 6.93, 22.53], [3.78, 5.17, 24.04], [-1.84, 4.21, 24.44], [-0.76, 5.1, 43.55], [0.22, 6.58, 42.67], [-0.59, 8.38, 42.85], [-2.07, 4.5, 42.11], [1.86, 6.2, 41.68], [-1.98, 8.01, 40.95], [4.13, 4.15, 40.34], [0.5, 5.86, 39.78], [-0.78, 7.66, 38.95], [0.52, 9.23, 38.59], [2.02, 5.45, 38.0], [-2.06, 7.12, 37.42], [4.37, 3.23, 37.06], [0.52, 5.01, 36.23], [-1.01, 6.71, 35.66], [0.53, 8.4, 35.09], [1.8, 4.72, 34.27], [-2.06, 6.29, 33.91], [-3.13, 7.96, 33.32], [5.66, 4.18, 32.73], [-0.78, 5.75, 32.37], [0.52, 7.53, 31.54], [-1.01, 9.26, 30.97], [-2.03, 5.45, 30.41], [1.84, 7.21, 29.63], [-2.03, 8.84, 29.2], [-0.57, 5.01, 28.62], [0.51, 6.72, 28.12], [-0.66, 8.38, 27.75], [3.03, 4.47, 26.41], [1.41, 6.33, 26.33], [-2.36, 8.39, 26.07], [4.39, 5.1, 43.55], [5.37, 6.58, 42.67], [-3.17, 2.92, 42.85], [3.08, 4.5, 42.11], [-0.71, 0.73, 41.68], [3.17, 8.01, 40.95], [1.55, 9.61, 40.34], [5.65, 5.86, 39.78], [4.37, 7.66, 38.95], [-2.06, 3.76, 38.59], [7.17, 5.45, 38.0], [3.09, 7.12, 37.42], [1.8, 8.7, 37.06], [5.68, 5.01, 36.23], [4.14, 6.71, 35.66], [-2.04, 2.94, 35.09], [-0.78, 10.18, 34.27], [3.09, 6.29, 33.91], [2.02, 7.96, 33.32], [-4.64, 4.18, 32.73], [4.37, 5.75, 32.37], [-2.05, 2.07, 31.54], [-3.57, 3.77, 30.98], [3.21, 5.42, 30.31], [-0.8, 1.78, 29.6], [-4.61, 3.34, 29.23], [4.6, 4.99, 28.39], [5.72, 6.7, 27.99], [-3.36, 2.81, 27.63], [0.82, 10.11, 26.6], [-0.73, 1.07, 26.35], [2.6, 8.32, 26.03], [-5.91, 5.1, 43.55], [-4.93, 6.58, 42.67], [1.98, 2.92, 42.85], [0.5, 9.96, 42.11], [-3.29, 6.2, 41.68], [0.59, 2.55, 40.95], [-1.02, 4.15, 40.34], [-4.65, 5.86, 39.78], [1.8, 2.2, 38.95], [3.09, 3.76, 38.59], [-3.13, 5.45, 38.0], [0.51, 1.66, 37.42], [-0.78, 3.23, 37.06], [-4.63, 5.01, 36.23], [1.57, 1.25, 35.66], [3.11, 2.94, 35.09], [-3.35, 4.72, 34.27], [0.51, 0.83, 33.91], [-0.56, 2.5, 33.32], [0.51, 4.18, 32.73], [-5.93, 5.75, 32.37], [-4.63, 7.53, 31.54], [1.58, 3.79, 30.99], [-7.18, 5.47, 30.39], [-3.3, 7.27, 29.65], [0.53, 3.35, 29.26], [-5.68, 5.02, 28.63], [-4.61, 6.74, 28.16], [1.83, 2.83, 27.78], [-1.91, 4.52, 26.7], [-3.47, 6.43, 26.49], [0.03, 3.19, 25.64]], "relaxed_positions_A": [[-1.94, 7.79, 7.45], [-3.87, 6.69, 6.85], [-3.86, 5.47, 8.87], [5.79, 4.1, 8.96], [-1.93, 8.18, 10.9], [-3.86, 6.81, 10.86], [-3.86, 5.46, 12.81], [-1.93, 9.56, 12.81], [-1.93, 8.2, 14.74], [-3.86, 6.83, 14.74], [-3.86, 5.46, 16.67], [5.8, 4.1, 16.67], [-1.93, 8.2, 18.6], [-3.86, 6.83, 18.6], [-3.86, 5.41, 20.49], [5.78, 4.11, 20.5], [-1.95, 8.11, 22.35], [-3.86, 6.76, 22.4], [-3.89, 5.45, 24.34], [-2.03, 9.43, 24.22], [1.93, 2.33, 7.45], [-0.0, 1.22, 6.85], [-0.0, 0.0, 8.87], [1.93, 4.1, 8.96], [1.93, 2.72, 10.9], [0.0, 1.34, 10.86], [0.0, 0.0, 12.81], [1.93, 4.1, 12.81], [1.93, 2.73, 14.74], [0.0, 1.37, 14.74], [0.0, 0.0, 16.67], [1.93, 4.1, 16.67], [1.93, 2.73, 18.6], [0.0, 1.37, 18.6], [7.71, 5.46, 20.52], [1.94, 4.1, 20.53], [1.96, 2.65, 22.4], [-0.03, 1.37, 22.44], [7.51, 5.37, 24.26], [1.88, 3.83, 24.41], [1.93, 7.79, 7.45], [-0.0, 6.69, 6.85], [-0.0, 5.47, 8.87], [1.93, 9.56, 8.96], [1.93, 8.18, 10.9], [0.0, 6.81, 10.86], [0.0, 5.46, 12.81], [1.93, 9.56, 12.81], [1.93, 8.2, 14.74], [0.0, 6.83, 14.74], [0.0, 5.46, 16.67], [-5.8, 4.1, 16.67], [1.93, 8.2, 18.6], [0.0, 6.83, 18.6], [0.01, 5.46, 20.54], [1.92, 9.56, 20.54], [1.89, 8.29, 22.54], [0.04, 6.86, 22.46], [0.14, 5.45, 24.33], [-5.87, 4.23, 24.48], [-1.94, 2.33, 7.45], [3.86, 6.69, 6.85], [3.86, 5.47, 8.87], [-1.93, 4.1, 8.96], [-1.93, 2.72, 10.9], [3.86, 6.81, 10.86], [3.86, 5.46, 12.81], [-1.93, 4.1, 12.81], [-1.93, 2.73, 14.74], [3.86, 6.83, 14.74], [3.86, 5.46, 16.67], [-1.93, 4.1, 16.67], [-1.93, 2.73, 18.6], [3.86, 6.83, 18.6], [3.85, 5.5, 20.56], [-1.92, 4.07, 20.56], [-1.9, 2.78, 22.56], [3.83, 6.92, 22.54], [3.76, 5.17, 24.09], [-1.85, 4.22, 24.44], [-0.76, 5.13, 43.58], [0.22, 6.6, 42.7], [-0.6, 8.41, 42.88], [-2.08, 4.53, 42.13], [1.86, 6.22, 41.71], [-1.99, 8.04, 40.97], [4.12, 4.18, 40.36], [0.5, 5.89, 39.8], [-0.78, 7.69, 38.98], [0.51, 9.25, 38.61], [2.01, 5.48, 38.03], [-2.07, 7.15, 37.44], [4.37, 3.26, 37.08], [0.52, 5.04, 36.25], [-1.01, 6.74, 35.68], [0.53, 8.43, 35.12], [1.79, 4.74, 34.29], [-2.07, 6.32, 33.93], [-3.14, 7.99, 33.34], [5.66, 4.2, 32.75], [-0.78, 5.78, 32.39], [0.52, 7.56, 31.56], [-1.02, 9.28, 31.0], [-2.01, 5.44, 30.42], [1.84, 7.21, 29.65], [-2.04, 8.84, 29.24], [-0.56, 5.0, 28.63], [0.53, 6.72, 28.14], [-0.65, 8.38, 27.79], [3.04, 4.45, 26.47], [1.43, 6.33, 26.35], [-2.33, 8.38, 26.08], [4.39, 5.13, 43.58], [5.37, 6.6, 42.7], [-3.17, 2.94, 42.88], [3.07, 4.53, 42.13], [-0.72, 0.76, 41.71], [3.17, 8.04, 40.97], [1.55, 9.64, 40.36], [5.65, 5.89, 39.8], [4.37, 7.69, 38.98], [-2.07, 3.79, 38.61], [7.16, 5.48, 38.03], [3.08, 7.15, 37.44], [1.79, 8.72, 37.08], [5.67, 5.04, 36.25], [4.14, 6.74, 35.68], [-2.05, 2.96, 35.12], [-0.78, 10.21, 34.29], [3.08, 6.32, 33.93], [2.01, 7.99, 33.34], [-4.64, 4.2, 32.75], [4.37, 5.78, 32.39], [-2.06, 2.09, 31.56], [-3.58, 3.78, 31.0], [3.21, 5.42, 30.34], [-0.79, 1.77, 29.63], [-4.61, 3.34, 29.25], [4.59, 4.98, 28.43], [5.73, 6.69, 28.03], [-3.35, 2.81, 27.67], [0.8, 10.11, 26.6], [-0.76, 1.06, 26.36], [2.59, 8.34, 26.06], [-5.91, 5.13, 43.58], [-4.94, 6.6, 42.7], [1.98, 2.94, 42.88], [0.5, 9.99, 42.13], [-3.29, 6.22, 41.71], [0.59, 2.57, 40.97], [-1.03, 4.18, 40.36], [-4.65, 5.89, 39.8], [1.79, 2.23, 38.98], [3.09, 3.79, 38.61], [-3.14, 5.48, 38.03], [0.51, 1.69, 37.44], [-0.78, 3.26, 37.08], [-4.63, 5.04, 36.25], [1.56, 1.27, 35.68], [3.1, 2.96, 35.12], [-3.36, 4.74, 34.29], [0.51, 0.85, 33.93], [-0.56, 2.53, 33.34], [0.51, 4.2, 32.75], [-5.93, 5.78, 32.39], [-4.63, 7.56, 31.56], [1.57, 3.8, 31.01], [-7.16, 5.46, 30.4], [-3.3, 7.26, 29.68], [0.53, 3.35, 29.28], [-5.68, 5.01, 28.63], [-4.6, 6.73, 28.19], [1.83, 2.82, 27.8], [-1.88, 4.5, 26.72], [-3.45, 6.41, 26.52], [0.01, 3.21, 25.68]], "largest_force_eV_per_A": 0.025}, "run_times": ["structure search with the learned potential PET-MAD and D3 (176 atoms): 401 s on 16 vCPUs (AMD EPYC).", "r²SCAN+rVV10 potentials and edges of a bulk crystal in our DFT code, 2 runs (2 to 8 atoms): 9 to 12 s each on 16 vCPUs (AMD EPYC).", "HSE06 band edges of a bulk crystal in our DFT code, 2 runs (2 to 8 atoms): 4 to 15 s each on 16 vCPUs (AMD EPYC).", "r²SCAN+rVV10 relaxation of a slab in our DFT code, 5 runs (80 to 176 atoms): 19 to 388 s each on 16 vCPUs (AMD EPYC, Intel Xeon).", "r²SCAN+rVV10 single point of a slab in our DFT code, 5 runs (80 to 176 atoms): 57 to 723 s each on 16 vCPUs (AMD EPYC)."]}